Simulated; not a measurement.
{"material": "Pm-3m Fe₄N(110) on P-4m2 Ga₂AsP(100) [zincblende (110)]", "family": "metals on semiconductors and insulators", "design": {"substrate": "Ga2AsP", "film": "Fe4N", "fit": 1}, "method": "One abrupt interface between two stoichiometric slabs in vacuum, at 0 K, with the film strained to the substrate. Indices are on the axes of each space group's standard setting. Each crystal was relaxed beforehand in r²SCAN+rVV10 in VASP. The learned potential PET-MAD ranked its faces and endings, and with D3 chose the arrangement, and but for magnetic metals and some other magnets set the film's thinning and inner displacements and each slab's far face, which DFT holds as they are. r²SCAN+rVV10 in our DFT code (PAW, 480 eV, dipole correction) relaxed up to 6 Å on each side of the interface, and the same atoms of each slab alone, for up to three pairs of endings. The values are those of the pair with the highest work of separation less the cost of its two cuts, which is the potential's less what the bare slabs gain in DFT. Band edges are those of the unstrained bulk crystals in HSE06, plus any spin–orbit shift from r²SCAN in VASP, lined up by the atoms' potentials in each slab's middle, and followed to the interface along any field there.", "check_against_measurements": {"summary": "The barriers were compared with published measurements on 249 pairs, whatever face was measured and with a pair's two barriers related by its measured gap, and were 0.45 eV off for electrons and 0.53 for holes (root mean square), with the largest misses on wide gaps. Their differences between two substrates under one metal beat predicting none, though for electrons only narrowly without the gaps of over 5 eV, but those between two metals on one substrate didn't: they were 0.44 eV off against 0.38, though 70% of those measured at 0.2 eV or more had the right sign. The works were compared with those of 62 pairs, mostly from liquid drops on ceramics or glass and then raised by 28% (the median by which the solid metals' calculated surface energies exceed their liquids' measured surface tensions), and were 0.76 J/m² too high on average, most of all on nitrides, SiC and diamond, and their differences were worse than predicting none (1.04 against 0.54 J/m²). The dipole is unchecked. Where two metals' barriers were calculated to differ by 0.65 eV or more, the measured difference was typically a third of that, so a ranking of metals is the calculation's, and may not hold in real contacts. The 25 electron barriers that were calculated at 0.6 eV or less, with 1.5 eV or more for holes, were 0.5 eV too low on average. About a fifth of the library was added after this comparison: most of its magnets, ordered alloys and semimetals, every crystal of over 24 atoms, and those with Pr, Nd or a noble gas. Eleven electron barriers with those metals, seven of them Cr's, were then 0.77 eV off, or 0.43 without Cr on BN, which was 2.2 eV too low. Three more were stopped unfinished.", "properties": {"electron barrier": {"bar": "missed, with an error in a change of substrate of 0.63 eV, against a bar of 0.40 and 1.31 for predicting no change", "least_change_taken_as_resolved": "0.65 eV"}, "hole barrier": {"bar": "missed, with an error in a change of substrate of 0.80 eV, against a bar of 0.40 and 1.71 for predicting no change", "least_change_taken_as_resolved": "0.8 eV"}}, "failed": {"a barrier's change between two metals on one substrate": "an error of 0.44 eV, against a bar of 0.40 and 0.38 for predicting no change", "work of separation": "an error in a change of 1.04 J/m², against a bar of 0.45 and 0.54 for predicting no change"}}, "known_limit": "Against measurements of liquid metals on crystals with a gap, this method's works of separation did worse than predicting no change. They are those of ideal, clean faces, and can be many times the measured ones, above all on diamond, SiC and nitrides.", "warnings": ["r²SCAN often makes a magnetic metal's moments too large, as it may Fe₄N's.", "Under this face, Ga₂AsP's ordered cell has planes with unlike shares of As and P, where a random alloy's are alike. So its bare levels and the values belong to this ordering and ending, and needn't be the alloy's.", "Ga₂AsP is a small ordered cell, which stands for a crystal whose mixed atoms are usually disordered. Its gap and band edges may differ from a random one's by a few tenths of an eV.", "Nothing tests how far the two crystals would react in time, or whether this interface could be grown. Other faces, endings or oxygen contents can give very different values."], "substrate": {"formula": "Ga2AsP", "space_group": "P-4m2", "lattice_lengths_A": [3.912, 3.912, 5.561], "face": "(100)", "cells_in_the_ending": 1, "outer_planes_before_relaxing": "GaP, GaAs at 2.0 Å", "on_the_relaxed_bare_face": "each element's outermost atom lies at a depth of 0.0 Å for P, 0.5 Å for Ga and 2.1 Å for As", "hse06_gap_eV": 1.76, "r2scan_rvv10_gap_without_spin_orbit_coupling_eV": 1.45, "spin_orbit_coupling_included": true, "bare_ionisation_energy_eV": 5.4, "bare_electron_affinity_eV": 3.64}, "film": {"formula": "Fe4N", "space_group": "Pm-3m", "lattice_lengths_A": [3.789, 3.789, 3.789], "face": "(110)", "cells_in_the_ending": 1, "outer_planes_before_relaxing": "Fe₂, Fe₂N at 1.3 Å, Fe₂ at 2.7 Å", "on_the_relaxed_bare_face": "each element's outermost atom lies at a depth of 0.0 Å for Fe and 1.0 Å for N", "note": "The lattice lengths are the unstrained crystal's, and the bare levels the strained film's.", "bare_work_function_eV": 4.12}, "fit": "1 cell of Fe₄N(110) on 1 of Ga₂AsP(100), with [001] along [010], in 21.8 Å² and 49 atoms; the film is strained by +3.8% and +3.2% in the plane and −3.9% along its normal", "values": {"electron_barrier_eV": 1.29, "hole_barrier_eV": 0.47, "work_of_separation_J_per_m2": 2.14, "shortest_distance_across_A": 2.31, "interface_dipole_eV": -0.81}, "standard_errors": {}, "definitions": {"electron_barrier_eV": "The substrate's conduction edge less the Fermi level.", "hole_barrier_eV": "The Fermi level less the substrate's valence edge.", "work_of_separation_J_per_m2": "The energy to part the interface into two relaxed slabs, with the film still strained.", "shortest_distance_across_A": "The shortest distance between an atom of the substrate and one of the film.", "interface_dipole_eV": "How far joining raises the film's levels against the substrate's, from where a common vacuum level puts them."}, "search": ["the learned potential PET-MAD, with D3's dispersion, relaxed 64 placings of 6 pairs of endings, and has a work of separation of 3.67 J/m² for this one", "Ga₂AsP ends, before relaxing and in one cell of its face, in GaP, GaAs at 2.0 Å", "Fe₄N ends, before relaxing and in one cell of its face, in Fe₂, Fe₂N at 1.3 Å, Fe₂ at 2.7 Å", "Ga₂AsP's indices are on its ordered cell's axes, and its (100) is the (110) face of its parent zincblende", "the potential has no spin, and was given Cr in place of Fe", "in the search, magnetic Fe₄N kept its bulk's structure throughout"], "other_endings": ["in the same DFT with Ga₂AsP ending in GaAs, GaP at 2.0 Å, which ranks 0.23 J/m² behind: electron barrier 1.15 eV, hole barrier 0.61 eV, dipole −0.66 eV and work of separation 1.90 J/m², with a bare ionisation energy of 5.38 eV for Ga₂AsP and Fe–As nearest across (its joined cell's furthest atom, of Fe, moved 0.35 Å)", "in the same DFT with Fe₄N ending in Fe, Fe₂N at 1.3 Å, Fe₂ at 2.7 Å (the cut goes through a plane of Fe₂, and leaves it partly filled, with Fe), which ranks 0.56 J/m² behind: electron barrier 1.07 eV, hole barrier 0.68 eV, dipole −0.87 eV and work of separation 1.94 J/m², with a bare work function of 3.84 eV for Fe₄N and N–Ga nearest across (its joined cell's furthest atom, of Ga, moved 2.88 Å; less sure, for a rearranged joined cell)"], "bonding": "shortest distance across 2.31 Å (Fe–P, the film's atom first); contacts within 1.17 times their covalent radii and 0.7 Å of both atoms' shortest: Fe–P 9.2 per nm² at 2.31–2.52 Å, Fe–Ga 13.8 per nm² at 2.59–2.75 Å", "magnetism": ["bulk Fe₄N is ferromagnetic, with 2.7 to 3.1 µB on Fe and 10.9 µB for each formula unit, which came lowest from 6 collinear starts in VASP's r²SCAN before it was relaxed, by 132 meV for each magnetic atom; longer and non-collinear orders weren't tried, and the real crystal's may differ", "in our DFT code's spheres, which differ from VASP's, its magnetic atoms nearest the interface have 2.5 to 2.8 µB on Fe, against 2.8 µB on Fe at the bare face; inside the slab they have 2.5 to 3.1 µB on Fe", "with spins started as in the bulk, the joined cell has 56.0 µB, and its parts 56.9"], "moments_of_the_structures_atoms_bohr_magnetons": [-0.0, -0.0, -0.0, -0.0, 0.0, -0.0, -0.0, -0.0, 0.0, -0.0, -0.0, -0.0, 0.0, -0.0, -0.0, 0.0, 0.0, -0.0, 0.0, 0.0, 0.01, 0.01, -0.02, 0.04, 3.22, 2.67, 0.08, 2.56, 2.56, 3.12, 2.65, 0.09, 2.51, 2.51, 3.13, 2.59, 0.07, 2.49, 2.48, 3.07, 2.65, 0.06, 2.42, 2.46, 3.06, 2.67, 0.04, 2.85, 2.47], "structure": {"cell_A": [[3.912, 0.0, 0.0], [0.0, 5.561, 0.0], [0.0, 0.0, 50.4]], "symbols": "Ga As Ga P Ga As Ga P Ga As Ga P Ga As Ga P Ga As Ga P Ga As Ga P Fe Fe N Fe Fe Fe Fe N Fe Fe Fe Fe N Fe Fe Fe Fe N Fe Fe Fe Fe N Fe Fe", "substrate_atoms": 24, "positions_from_the_learned_potential_A": [[1.96, 4.55, 8.39], [0.0, 0.17, 7.65], [0.01, 1.43, 9.78], [1.96, 2.78, 9.92], [1.96, 4.15, 11.87], [0.0, 0.04, 11.82], [0.0, 1.44, 13.8], [1.96, 2.78, 13.8], [1.96, 4.12, 15.76], [0.0, 0.0, 15.76], [0.0, 1.44, 17.71], [1.96, 2.78, 17.71], [1.96, 4.12, 19.67], [0.0, 0.0, 19.67], [0.0, 1.44, 21.63], [1.96, 2.78, 21.63], [1.96, 4.12, 23.58], [0.0, 0.0, 23.58], [3.91, 1.43, 25.56], [1.95, 2.74, 25.49], [1.96, 4.14, 27.34], [3.91, 0.0, 27.54], [3.91, 0.56, 29.95], [1.95, 3.08, 29.44], [3.91, 0.37, 42.75], [3.91, 3.15, 42.75], [1.95, 3.15, 42.75], [1.95, 4.54, 41.46], [1.95, 1.76, 41.46], [3.91, 3.15, 40.17], [3.91, 0.37, 40.17], [1.95, 0.37, 40.17], [1.95, 1.76, 38.88], [1.95, 4.54, 38.88], [3.91, 0.37, 37.59], [3.91, 3.15, 37.59], [1.95, 3.15, 37.59], [1.95, 4.54, 36.3], [1.95, 1.76, 36.3], [3.91, 3.15, 35.02], [3.91, 0.37, 35.02], [1.95, 0.37, 35.02], [1.95, 1.76, 33.73], [1.95, 4.54, 33.73], [3.91, 0.37, 32.44], [3.91, 3.15, 32.44], [1.95, 3.15, 32.44], [1.95, 4.54, 31.15], [1.95, 1.76, 31.15]], "relaxed_positions_A": [[1.96, 4.55, 8.39], [0.0, 0.17, 7.65], [0.01, 1.43, 9.78], [1.96, 2.78, 9.92], [1.96, 4.15, 11.87], [0.0, 0.04, 11.82], [0.0, 1.44, 13.8], [1.96, 2.78, 13.8], [1.96, 4.12, 15.76], [0.0, 0.0, 15.76], [0.0, 1.44, 17.71], [1.96, 2.78, 17.71], [1.96, 4.12, 19.67], [0.0, 0.0, 19.67], [0.0, 1.44, 21.63], [1.96, 2.78, 21.63], [1.96, 4.12, 23.58], [0.0, 0.0, 23.58], [3.91, 1.42, 25.57], [1.96, 2.76, 25.51], [1.96, 4.14, 27.4], [3.91, 0.02, 27.57], [3.91, 1.32, 29.68], [1.96, 2.85, 29.37], [3.91, 0.48, 42.66], [3.91, 3.26, 42.66], [1.96, 3.26, 42.66], [1.96, 4.65, 41.37], [1.96, 1.87, 41.37], [3.91, 3.26, 40.08], [3.91, 0.48, 40.08], [1.96, 0.48, 40.08], [1.96, 1.87, 38.8], [1.96, 4.65, 38.8], [3.91, 0.48, 37.51], [3.91, 3.26, 37.51], [1.96, 3.26, 37.51], [1.96, 4.65, 36.22], [1.96, 1.87, 36.22], [3.91, 3.28, 34.99], [3.91, 0.5, 34.92], [1.96, 0.48, 34.95], [1.96, 1.91, 33.74], [1.96, 4.71, 33.59], [3.91, 0.45, 32.29], [3.91, 3.27, 32.59], [1.96, 3.25, 32.39], [1.96, 4.68, 31.11], [1.96, 1.65, 31.34]], "largest_force_eV_per_A": 0.064}, "run_times": ["structure search with the learned potential PET-MAD and D3 (49 atoms): 129 s on 16 vCPUs (AMD EPYC).", "r²SCAN+rVV10 potentials and edges of a bulk crystal in our DFT code (4 atoms): 7 s on 16 vCPUs (Intel Xeon).", "HSE06 band edges of a bulk crystal in our DFT code (4 atoms): 6 s on 16 vCPUs (AMD EPYC).", "r²SCAN+rVV10 relaxation of a slab in our DFT code, 8 runs (24 to 49 atoms): 30 to 805 s each on 16 vCPUs (AMD EPYC, Intel Xeon).", "r²SCAN+rVV10 single point of a slab in our DFT code, 7 runs (24 to 49 atoms): 31 to 449 s each on 16 vCPUs (AMD EPYC, Intel Xeon)."]}